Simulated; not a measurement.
{"material": "P6₃mc InN(11-20) on I-42d MgSiAs₂(101)", "family": "junctions of semiconductors and insulators", "design": {"substrate": "MgSiAs2", "film": "InN", "fit": 1}, "method": "One abrupt interface between two stoichiometric slabs in vacuum, at 0 K, with the film strained to the substrate. Indices are on the axes of each space group's standard setting. Each crystal was relaxed beforehand in r²SCAN+rVV10 in VASP. The learned potential PET-MAD ranked its faces and endings, and with D3 chose the arrangement, and but for magnetic metals and some other magnets set the film's thinning and inner displacements and each slab's far face, which DFT holds as they are. r²SCAN+rVV10 in our DFT code (PAW, 480 eV, dipole correction) relaxed up to 6 Å on each side of the interface, and the same atoms of each slab alone, for up to three pairs of endings. The values are those of the pair with the highest work of separation less the cost of its two cuts, which is the potential's less what the bare slabs gain in DFT. Band edges are those of the unstrained bulk crystals in HSE06, plus any spin–orbit shift from r²SCAN in VASP, lined up by the atoms' potentials in each slab's middle, and followed to the interface along any field there.", "check_against_measurements": {"summary": "The valence offsets were compared with published measurements on 103 pairs, whatever face was measured, and the conduction offsets on 40, many of them derived from measured gaps. They were 0.91 and 0.93 eV off (root mean square). Half of the valence offsets were within 0.38 eV, but 19 missed by over 1 eV, and the worst by 3.9 eV. Sorted afterwards, those with a face that is said to be made neutral by a partly filled plane, or with a warning of a field, did no better than predicting no change, and those with a gap of over 6 eV were about 1.2 eV off. The work and the dipole are unchecked. About a fifth of the library was added after this comparison: most of its magnets, ordered alloys and semimetals, every crystal of over 24 atoms, and those with Pr, Nd or a noble gas.", "properties": {"valence offset": {"bar": "missed, with a mean error in a change of 0.92 eV, against a bar of 0.35 and 1.76 for predicting no change", "least_change_taken_as_resolved": "0.95 eV"}, "conduction offset": {"bar": "missed, with a mean error in a change of 0.70 eV, against a bar of 0.35 and 1.42 for predicting no change", "least_change_taken_as_resolved": "0.95 eV"}}}, "known_limit": "Our DFT code often warns that a k-mesh, which is shifted off Γ, lacks the crystal's symmetry. For 107 bulk crystals with that warning, the HSE06 gaps were within 0.1 eV of VASP's. Its effect on the slabs is untested.", "warnings": ["Nothing tests how far the two crystals would react in time, or whether this interface could be grown. Other faces, endings or oxygen contents can give very different values."], "caution": "Some of these results are doubtful; see the notes after them.", "substrate": {"formula": "MgSiAs2", "space_group": "I-42d", "lattice_lengths_A": [5.901, 5.901, 10.67], "face": "(101)", "cells_in_the_ending": 2, "outer_planes_before_relaxing": "Mg, As at 0.6 Å, Mg at 1.3 Å, As₂ at 2.1 Å", "on_the_relaxed_bare_face": "each element's outermost atom lies at a depth of 0.0 Å for As, 0.6 Å for Mg and 2.1 Å for Si", "hse06_gap_eV": 1.76, "r2scan_rvv10_gap_without_spin_orbit_coupling_eV": 1.47, "spin_orbit_coupling_included": true, "bare_ionisation_energy_eV": 5.25, "bare_electron_affinity_eV": 3.5}, "film": {"formula": "InN", "space_group": "P6_3mc", "lattice_lengths_A": [3.54, 3.54, 5.723], "face": "(11-20)", "cells_in_the_ending": 1, "outer_planes_before_relaxing": "In₂N₂, In₂N₂ at 1.8 Å", "on_the_relaxed_bare_face": "each element's outermost atom lies at a depth of 0.0 Å for N and 0.2 Å for In", "note": "The lattice lengths are the unstrained crystal's, and the bare levels the strained film's.", "hse06_gap_eV": 0.68, "r2scan_rvv10_gap_without_spin_orbit_coupling_eV": 0.04, "spin_orbit_coupling_included": true, "bare_ionisation_energy_eV": 5.99, "bare_electron_affinity_eV": 5.3}, "fit": "2 cells of InN(11-20) on 2 of MgSiAs₂(101), with [0001] along [010], in 71.9 Å² and 184 atoms; the film is strained by +3.1% and −0.6% in the plane and −0.8% along its normal", "values": {"valence_offset_eV": -0.79, "conduction_offset_eV": -1.87, "work_of_separation_J_per_m2": 1.4, "shortest_distance_across_A": 1.93, "interface_dipole_eV": -0.06, "alignment": "a broken gap (type III), with the lower conduction edge in InN and the higher valence edge in MgSiAs₂"}, "standard_errors": {"work_of_separation_J_per_m2": 0.04, "valence_offset_eV": 0.29, "conduction_offset_eV": 0.29, "interface_dipole_eV": 0.35}, "definitions": {"valence_offset_eV": "The film's valence edge less the substrate's.", "conduction_offset_eV": "The film's conduction edge less the substrate's.", "work_of_separation_J_per_m2": "The energy to part the interface into two relaxed slabs, with the film still strained.", "shortest_distance_across_A": "The shortest distance between an atom of the substrate and one of the film.", "interface_dipole_eV": "How far joining raises the film's levels against the substrate's, from where a common vacuum level puts them.", "standard_errors": "Rough allowances for tied endings, a field in a slab, charge in r²SCAN's bands or a semimetal's gap on the k-mesh. They aren't statistical, and leave out the method's own error."}, "search": ["the learned potential PET-MAD, with D3's dispersion, relaxed 32 placings of 2 pairs of endings, and has a work of separation of 1.34 J/m² for this one", "MgSiAs₂(101) is made neutral by a partly filled outer plane, and ends, before relaxing and in 2 cells of its face, in Mg, As at 0.6 Å, Mg at 1.3 Å, As₂ at 2.1 Å", "InN ends, before relaxing and in one cell of its face, in In₂N₂, In₂N₂ at 1.8 Å"], "other_endings": ["in the same DFT with MgSiAs₂ ending in As, Mg₂ at 0.6 Å, As₂ at 1.5 Å, Si₂ at 1.9 Å, which ranks 0.01 J/m² behind: valence offset −0.38 eV, conduction offset −1.46 eV, dipole +0.50 eV and work of separation 1.49 J/m², with a bare ionisation energy of 5.10 eV for MgSiAs₂ and N–As nearest across (its joined cell's furthest atom, of Mg, moved 1.71 Å; less sure, for charge in r²SCAN's own bands, a rearranged joined cell, a rearranged bare slab and the start of a reaction or of mixing)", "another pair of endings ties with the first, in this ranking or in the potential's alone, so its values could have come first"], "bonding": "shortest distance across 1.93 Å (N–As, the film's atom first); contacts within 1.17 times their covalent radii and 0.7 Å of both atoms' shortest: N–As 1.4 per nm² at 1.93 Å, N–Mg 2.8 per nm² at 1.97–2.00 Å, In–Si 1.4 per nm² at 2.72 Å, In–As 1.4 per nm² at 2.88 Å", "structure": {"cell_A": [[5.901, 0.0, 0.0], [0.0, 12.193, 0.0], [0.0, 0.0, 61.44]], "symbols": "Mg As Mg As As Si Si As As Si Si As As Mg Mg As As Mg Mg As As Si Si As As Si Si As As Mg Mg As As Mg Mg As As Si Si As As Si Si As As Mg Mg As As Mg Mg As As Si Si As As Si Si As As Mg Mg As As Mg Mg As As Si Si As As Si Si As As Mg As Mg In In N N In In N N In In N N In In N N In In N N In In N N In In N N In In N N In In N N In In N N In In N N In In N N In In N N In In N N In In N N In In N N In In N N In In N N In In N N In In N N In In N N In In N N In In N N In In N N In In N N In In N N", "substrate_atoms": 80, "positions_from_the_learned_potential_A": [[0.7, 9.88, 7.49], [1.97, 11.89, 6.65], [0.47, 1.37, 7.92], [4.25, 9.48, 8.42], [1.63, 3.75, 8.23], [2.98, 11.47, 8.69], [0.31, 5.35, 9.26], [1.26, 7.45, 9.18], [4.25, 1.16, 9.45], [5.79, 9.17, 10.17], [3.0, 3.05, 10.04], [1.5, 10.92, 10.53], [4.38, 4.93, 10.56], [0.04, 0.71, 11.41], [2.86, 6.97, 11.26], [4.6, 8.71, 12.1], [1.71, 2.65, 12.0], [2.95, 10.63, 12.67], [0.0, 4.53, 12.67], [4.43, 0.42, 13.51], [1.48, 6.52, 13.51], [2.95, 2.2, 13.96], [0.0, 8.29, 13.96], [1.26, 10.17, 14.61], [4.21, 4.08, 14.61], [0.0, 12.06, 15.26], [2.95, 5.96, 15.26], [1.48, 1.64, 15.71], [4.43, 7.74, 15.71], [0.0, 3.63, 16.55], [2.95, 9.72, 16.55], [4.64, 11.6, 17.19], [1.69, 5.51, 17.19], [2.95, 1.29, 17.84], [0.0, 7.39, 17.84], [4.43, 3.28, 18.67], [1.48, 9.37, 18.67], [2.95, 5.05, 19.13], [0.0, 11.15, 19.13], [1.26, 0.84, 19.77], [4.21, 6.93, 19.77], [0.0, 2.72, 20.42], [2.95, 8.82, 20.42], [1.48, 4.5, 20.88], [4.43, 10.59, 20.88], [0.0, 6.48, 21.71], [2.95, 0.38, 21.71], [4.64, 2.27, 22.36], [1.69, 8.36, 22.36], [2.95, 4.15, 23.0], [0.0, 10.24, 23.0], [4.43, 6.13, 23.83], [1.48, 0.03, 23.83], [2.95, 7.91, 24.29], [0.0, 1.81, 24.29], [1.26, 3.69, 24.94], [4.21, 9.79, 24.94], [0.0, 5.57, 25.58], [2.95, 11.67, 25.58], [1.48, 7.35, 26.04], [4.43, 1.26, 26.04], [0.0, 9.34, 26.87], [2.95, 3.24, 26.87], [4.67, 5.07, 27.53], [1.6, 11.31, 27.44], [2.95, 6.94, 28.13], [5.86, 0.97, 28.33], [4.26, 9.06, 28.82], [1.62, 2.89, 29.14], [2.83, 10.89, 29.36], [0.07, 4.63, 29.47], [1.19, 6.61, 30.02], [4.22, 0.37, 30.33], [5.84, 8.55, 30.45], [3.01, 2.33, 31.05], [1.19, 10.41, 31.0], [4.7, 4.06, 31.34], [2.86, 5.79, 31.74], [4.52, 8.33, 32.34], [3.37, 10.76, 32.23], [4.95, 5.95, 54.55], [2.0, 7.56, 54.55], [2.92, 5.71, 54.79], [5.87, 7.8, 54.79], [5.1, 8.82, 53.07], [2.15, 4.69, 53.08], [2.91, 8.78, 53.04], [5.86, 4.73, 53.04], [5.09, 5.75, 51.25], [2.14, 7.76, 51.25], [2.9, 5.73, 51.29], [5.85, 7.78, 51.29], [5.1, 8.79, 49.53], [2.15, 4.72, 49.52], [2.91, 8.79, 49.52], [5.86, 4.72, 49.53], [5.1, 5.74, 47.77], [2.15, 7.77, 47.77], [2.91, 5.74, 47.77], [5.86, 7.77, 47.77], [5.1, 8.79, 46.01], [2.15, 4.72, 46.01], [2.91, 8.79, 46.01], [5.86, 4.72, 46.01], [5.1, 5.74, 44.26], [2.15, 7.77, 44.26], [2.91, 5.74, 44.26], [5.86, 7.77, 44.26], [5.1, 8.79, 42.5], [2.15, 4.72, 42.5], [2.91, 8.79, 42.5], [5.86, 4.72, 42.5], [5.1, 5.74, 40.75], [2.15, 7.77, 40.75], [2.91, 5.74, 40.75], [5.86, 7.77, 40.75], [5.1, 8.79, 38.99], [2.15, 4.72, 38.99], [2.91, 8.79, 38.99], [5.86, 4.72, 38.99], [5.07, 5.74, 37.27], [2.12, 7.76, 37.27], [2.88, 5.74, 37.21], [5.83, 7.76, 37.22], [5.04, 8.82, 35.53], [2.12, 4.69, 35.46], [2.85, 8.82, 35.48], [5.85, 4.74, 35.49], [4.96, 5.62, 33.81], [1.99, 7.79, 33.83], [2.78, 5.81, 33.75], [5.7, 7.7, 33.73], [4.95, 12.05, 54.55], [2.0, 1.46, 54.55], [2.92, 11.81, 54.79], [5.87, 1.7, 54.79], [5.1, 2.73, 53.07], [2.15, 10.79, 53.08], [2.91, 2.68, 53.04], [5.86, 10.83, 53.04], [5.09, 11.85, 51.25], [2.14, 1.66, 51.25], [2.9, 11.83, 51.29], [5.85, 1.69, 51.29], [5.1, 2.69, 49.53], [2.15, 10.82, 49.52], [2.91, 2.69, 49.52], [5.86, 10.82, 49.53], [5.1, 11.84, 47.77], [2.15, 1.68, 47.77], [2.91, 11.84, 47.77], [5.86, 1.67, 47.77], [5.1, 2.69, 46.01], [2.15, 10.82, 46.01], [2.91, 2.69, 46.01], [5.86, 10.82, 46.01], [5.1, 11.84, 44.26], [2.15, 1.68, 44.26], [2.91, 11.84, 44.26], [5.86, 1.67, 44.26], [5.1, 2.69, 42.5], [2.15, 10.82, 42.5], [2.91, 2.69, 42.5], [5.86, 10.82, 42.5], [5.1, 11.84, 40.75], [2.15, 1.68, 40.75], [2.91, 11.84, 40.75], [5.86, 1.67, 40.75], [5.1, 2.69, 38.99], [2.15, 10.82, 38.99], [2.91, 2.69, 38.99], [5.86, 10.82, 38.99], [5.11, 11.87, 37.29], [2.17, 1.7, 37.2], [2.93, 11.86, 37.26], [5.88, 1.69, 37.25], [5.14, 2.7, 35.47], [2.19, 10.89, 35.49], [2.95, 2.71, 35.41], [0.01, 10.77, 35.54], [5.2, 12.11, 34.04], [2.22, 1.71, 33.56], [3.09, 11.9, 33.84], [0.14, 1.74, 33.82]], "relaxed_positions_A": [[0.7, 9.88, 7.49], [1.97, 11.89, 6.65], [0.47, 1.37, 7.92], [4.25, 9.48, 8.42], [1.63, 3.75, 8.23], [2.98, 11.47, 8.69], [0.31, 5.35, 9.26], [1.26, 7.45, 9.18], [4.25, 1.16, 9.45], [5.79, 9.17, 10.17], [3.0, 3.05, 10.04], [1.5, 10.92, 10.53], [4.38, 4.93, 10.56], [0.04, 0.71, 11.41], [2.86, 6.97, 11.26], [4.6, 8.71, 12.1], [1.71, 2.65, 12.0], [2.95, 10.63, 12.67], [0.0, 4.53, 12.67], [4.43, 0.42, 13.51], [1.48, 6.52, 13.51], [2.95, 2.2, 13.96], [0.0, 8.29, 13.96], [1.26, 10.17, 14.61], [4.21, 4.08, 14.61], [0.0, 12.06, 15.26], [2.95, 5.96, 15.26], [1.48, 1.64, 15.71], [4.43, 7.74, 15.71], [0.0, 3.63, 16.55], [2.95, 9.72, 16.55], [4.64, 11.6, 17.19], [1.69, 5.51, 17.19], [2.95, 1.29, 17.84], [0.0, 7.39, 17.84], [4.43, 3.28, 18.67], [1.48, 9.37, 18.67], [2.95, 5.05, 19.13], [0.0, 11.15, 19.13], [1.26, 0.84, 19.77], [4.21, 6.93, 19.77], [0.0, 2.72, 20.42], [2.95, 8.82, 20.42], [1.48, 4.5, 20.88], [4.43, 10.59, 20.88], [0.0, 6.48, 21.71], [2.95, 0.38, 21.71], [4.64, 2.27, 22.36], [1.69, 8.36, 22.36], [2.95, 4.15, 23.0], [0.0, 10.24, 23.0], [4.43, 6.13, 23.83], [1.48, 0.03, 23.83], [2.95, 7.91, 24.29], [0.0, 1.81, 24.29], [1.26, 3.69, 24.94], [4.21, 9.79, 24.94], [0.0, 5.57, 25.58], [2.95, 11.67, 25.58], [1.48, 7.35, 26.04], [4.43, 1.26, 26.04], [0.0, 9.34, 26.87], [2.95, 3.24, 26.87], [4.66, 5.08, 27.53], [1.6, 11.32, 27.45], [2.94, 6.94, 28.14], [5.86, 0.97, 28.33], [4.26, 9.04, 28.81], [1.62, 2.92, 29.15], [2.85, 10.87, 29.36], [0.05, 4.66, 29.46], [1.2, 6.61, 30.08], [4.23, 0.37, 30.36], [5.79, 8.53, 30.48], [3.01, 2.34, 31.06], [1.13, 10.43, 30.96], [4.76, 4.02, 31.38], [2.56, 5.33, 31.83], [4.57, 8.54, 32.46], [3.25, 10.85, 32.25], [4.95, 5.94, 54.55], [2.0, 7.55, 54.55], [2.92, 5.7, 54.79], [5.87, 7.79, 54.79], [5.09, 8.81, 53.08], [2.14, 4.68, 53.08], [2.91, 8.77, 53.04], [5.86, 4.72, 53.04], [5.09, 5.74, 51.25], [2.14, 7.75, 51.25], [2.89, 5.72, 51.29], [5.84, 7.77, 51.29], [5.09, 8.78, 49.53], [2.14, 4.71, 49.53], [2.9, 8.78, 49.53], [5.85, 4.71, 49.53], [5.09, 5.73, 47.77], [2.14, 7.76, 47.77], [2.9, 5.73, 47.77], [5.85, 7.76, 47.77], [5.09, 8.78, 46.02], [2.14, 4.71, 46.02], [2.9, 8.78, 46.02], [5.85, 4.71, 46.02], [5.09, 5.73, 44.26], [2.14, 7.76, 44.26], [2.9, 5.73, 44.26], [5.85, 7.76, 44.26], [5.09, 8.78, 42.5], [2.14, 4.71, 42.5], [2.9, 8.78, 42.5], [5.85, 4.71, 42.5], [5.09, 5.73, 40.75], [2.14, 7.76, 40.75], [2.9, 5.73, 40.75], [5.85, 7.76, 40.75], [5.09, 8.78, 38.99], [2.14, 4.71, 38.99], [2.9, 8.78, 38.99], [5.85, 4.71, 38.99], [5.06, 5.72, 37.25], [2.13, 7.76, 37.25], [2.88, 5.73, 37.23], [5.84, 7.74, 37.25], [5.07, 8.8, 35.54], [2.11, 4.7, 35.47], [2.87, 8.8, 35.48], [5.83, 4.74, 35.47], [4.96, 5.65, 33.75], [2.1, 7.8, 33.72], [2.79, 5.77, 33.76], [5.77, 7.71, 33.74], [4.95, 12.04, 54.55], [2.0, 1.45, 54.55], [2.92, 11.8, 54.79], [5.87, 1.69, 54.79], [5.09, 2.72, 53.08], [2.14, 10.78, 53.08], [2.91, 2.67, 53.04], [5.86, 10.82, 53.04], [5.09, 11.84, 51.25], [2.14, 1.66, 51.25], [2.89, 11.82, 51.29], [5.84, 1.68, 51.29], [5.09, 2.68, 49.53], [2.14, 10.81, 49.53], [2.9, 2.69, 49.53], [5.85, 10.81, 49.53], [5.09, 11.83, 47.77], [2.14, 1.67, 47.77], [2.9, 11.83, 47.77], [5.85, 1.66, 47.77], [5.09, 2.68, 46.02], [2.14, 10.81, 46.02], [2.9, 2.69, 46.02], [5.85, 10.81, 46.02], [5.09, 11.83, 44.26], [2.14, 1.67, 44.26], [2.9, 11.83, 44.26], [5.85, 1.66, 44.26], [5.09, 2.68, 42.5], [2.14, 10.81, 42.5], [2.9, 2.69, 42.5], [5.85, 10.81, 42.5], [5.09, 11.83, 40.75], [2.14, 1.67, 40.75], [2.9, 11.83, 40.75], [5.85, 1.66, 40.75], [5.09, 2.68, 38.99], [2.14, 10.81, 38.99], [2.9, 2.69, 38.99], [5.85, 10.81, 38.99], [5.11, 11.86, 37.28], [2.17, 1.69, 37.19], [2.93, 11.85, 37.28], [5.88, 1.69, 37.25], [5.13, 2.69, 35.46], [2.2, 10.86, 35.5], [2.94, 2.72, 35.43], [0.02, 10.76, 35.54], [5.21, 12.04, 33.99], [2.22, 1.72, 33.59], [3.08, 11.93, 33.89], [0.13, 1.71, 33.82]], "largest_force_eV_per_A": 0.063}, "notes_on_the_results": {"warnings": ["MgSiAs₂'s bare levels, and so the dipole, are those of its partly filled plane, and may be far from a real surface's. So may the line-up, where the crystals hardly bond.", "r²SCAN all but closes InN's gap, so its edges are less sure.", "In r²SCAN's narrower gaps the two crystals' bands overlap, so charge that passes between them may make the offsets too small.", "The joined cell has rearranged, moving an atom of Mg in MgSiAs₂ by 1.5 Å, and another search could end elsewhere."]}, "run_times": ["structure search with the learned potential PET-MAD and D3 (184 atoms): 606 s on 16 vCPUs (AMD EPYC).", "r²SCAN+rVV10 potentials and edges of a bulk crystal in our DFT code, 2 runs (4 to 8 atoms): 4 to 14 s each on 16 vCPUs (AMD EPYC, Intel Xeon).", "HSE06 band edges of a bulk crystal in our DFT code, 2 runs (4 to 8 atoms): 6 to 16 s each on 16 vCPUs (AMD EPYC).", "r²SCAN+rVV10 relaxation of a slab in our DFT code, 5 runs (80 to 184 atoms): 111 to 798 s each on 16 vCPUs (Intel Xeon).", "r²SCAN+rVV10 single point of a slab in our DFT code, 5 runs (80 to 184 atoms): 56 to 363 s each on 16 vCPUs (AMD EPYC, Intel Xeon)."]}